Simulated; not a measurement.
{"formula": "Ba2CeAg2Se5", "space_group": "C2/m", "property": "orbital make-up of the electronic states", "method": {"name": "r²SCAN+rVV10, with Löwdin's projections of the states", "program": "our DFT code", "known_error": "In our tests on 61 crystals, our DFT code and VASP agreed within 0.05 eV on a centre and 1 point on a share nine times in ten, but another choice of orbitals often changes a share by 10 to 60% of itself, and typically moves a centre by 0.1 eV, or by 0.3 for an early metal's d and 0.7 for a metal's p."}, "notes": ["Our DFT code projects the states on free atoms' orbitals, made orthogonal by Löwdin's method, and our own script averages over energy, so counts and shares are approximate.", "A shell's centre is the mean energy of the middle 80% of its filled states, over all its element's atoms, and its marks are the means around their 10% and 90% points. Its count includes its share of the bonds, so a formally empty shell has one too.", "Energies are from the valence-band top, and states are counted down to −12 eV, or −17 for Ba 5p, Ce 5d and Se 4p. A shell may have gaps between its marks, so its centre is a mean and needn't be a level. Weight in a distant band can pull a mark far out, and the centre too.", "The shares of the highest filled and the lowest empty state are means over any states that are degenerate with them. Those within 0.3 eV can differ, since a flatter band nearby can outweigh that state.", "The rest of the states lies in shells that aren't named, such as most elements' outer s, or in no orbital, as between the atoms. Most metals' empty p shells aren't projected on, so their neighbours' counts and shares take in part of that weight.", "The empty d shell of Ba is projected on for the shares, and not for the counts.", "The d shells of Ba and Ce are wide enough to take in part of the neighbours' states, so their weight in the filled states can be too high.", "These states are calculated without spin–orbit coupling, which would split Ba 5p, Ce 4f and Se 4p.", "The remaining notes are on the crystal's structure and ground state.", "r²SCAN leaves the 4f electron of trivalent Ce at the Fermi level, which can make an insulator a metal. A partly filled 4f shell has several states in r²SCAN, and a calculation can end in one that is up to 0.1 eV per atom above the lowest.", "r²SCAN+rVV10 puts Cu's and Ag's filled d levels too high, so such a compound's gap is typically 0.6 to 1.1 eV too narrow, and can close."], "caution": "The crystal's structure or ground state is in some doubt; see the notes after the results.", "values": {"filled_shells": {"Ag 4d": {"electrons_per_atom": 9.8, "centre_eV": -3.68, "lower_mark_eV": -4.5, "upper_mark_eV": -1.5}, "Ba 5p": {"electrons_per_atom": 6.0, "centre_eV": -12.72, "lower_mark_eV": -13.3, "upper_mark_eV": -11.7}, "Ce 5d": {"electrons_per_atom": 2.2, "centre_eV": null, "lower_mark_eV": null, "upper_mark_eV": -1.3}, "Ce 4f": {"electrons_per_atom": 1.1, "centre_eV": -0.99, "lower_mark_eV": -2.1, "upper_mark_eV": -0.3}, "Se 4p": {"electrons_per_atom": 4.9, "centre_eV": -2.14, "lower_mark_eV": -4.2, "upper_mark_eV": -0.6}}, "shares_within_0.3_eV_of_the_valence_band_top_percent": {"Se 4p": 63, "Ag 4d": 18, "Ce 4f": 11, "Ba 5d": 4, "Ce 5d": 2, "the rest": 3}, "shares_within_0.3_eV_of_the_conduction_band_bottom_percent": {"Ce 4f": 96, "Se 4p": 2, "Ce 5d": 1, "Ba 5d": 1}, "shares_of_the_highest_filled_state_percent": {"Se 4p": 61, "Ag 4d": 18, "Ce 4f": 15, "Ba 5d": 4, "the rest": 2}, "shares_of_the_lowest_empty_state_percent": {"Ce 4f": 99}}, "structure": {"cell": {"a": 14.311, "b": 4.369, "c": 10.175, "beta": 118.02}, "sites": [["Ag", "4i", 0.429, 0, 0.6945], ["Ba", "4i", 0.167, 0, 0.716], ["Ce", "2a", 0, 0, 0], ["Se", "2d", 0, 0.5, 0.5], ["Se", "4i", 0.1677, 0, 0.2972], ["Se", "4i", 0.3854, 0, 0.0551]], "relaxed_in": "r²SCAN+rVV10", "starting_structure": "a guess, made by putting other elements into another crystal's structure, and relaxing or resizing it with learned potentials"}, "ground_state": {"method": "r²SCAN+rVV10", "program": "our DFT code", "energy_above_hull_meV_per_atom": 0, "magnetic_order": "none"}, "notes_on_the_results": {"notes": ["Part of Ce 5d lies far down, among the s bands, which pull its lower mark down to −11.4 eV, and can pull its centre too, which comes out at −3.47 eV, so neither is given as a value.", "The highest energy at which Ba 5p holds most of the states is −12.51 eV, with no empty range between that and the next filled states.", "The remaining notes are on the crystal's structure and ground state.", "Its Ce comes out tetravalent, with no moment, which is doubtful in a compound without N, O, F or Cl: in our tests Ce was trivalent in all 30 such compounds that had a gap and a measured structure, though most of their formulas ask for that. So the real crystal, if it exists, may have moments on Ce, and then a narrower gap or none, whatever the method's usual error."]}, "run_times": {"this_property": ["Our DFT code, r²SCAN+rVV10 single point with density of states, 2 runs (10 atoms, 8×8×8 k-mesh, 14×14×14 k-mesh for the density of states): 2.0 to 2.5 min each on 16 vCPUs (AMD EPYC).", "Of these, the runs added for the analysis of the shells (methods run: r²SCAN+rVV10) used 39 vCPU-minutes.", "Of these, the runs added for the analysis of the band edges (methods run: r²SCAN+rVV10) used 32 vCPU-minutes.", "A calculation may also rest on runs that weren't added for it."]}}